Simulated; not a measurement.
{"material": "F-43m BeTe(100) on F-43m GaSb(110)", "family": "junctions of semiconductors and insulators", "design": {"substrate": "GaSb", "film": "BeTe", "fit": 1}, "method": "One abrupt interface between two stoichiometric slabs in vacuum, at 0 K, with the film strained to the substrate. Indices are on the axes of each space group's standard setting. Each crystal was relaxed beforehand in r²SCAN+rVV10 in VASP. The learned potential PET-MAD ranked its faces and endings, and with D3 chose the arrangement, and but for magnetic metals and some other magnets set the film's thinning and inner displacements and each slab's far face, which DFT holds as they are. r²SCAN+rVV10 in our DFT code (PAW, 480 eV, dipole correction) relaxed up to 6 Å on each side of the interface, and the same atoms of each slab alone, for up to three pairs of endings. The values are those of the pair with the highest work of separation less the cost of its two cuts, which is the potential's less what the bare slabs gain in DFT. Band edges are those of the unstrained bulk crystals in HSE06, plus any spin–orbit shift from r²SCAN in VASP, lined up by the atoms' potentials in each slab's middle, and followed to the interface along any field there.", "check_against_measurements": {"summary": "The valence offsets were compared with published measurements on 103 pairs, whatever face was measured, and the conduction offsets on 40, many of them derived from measured gaps. They were 0.91 and 0.93 eV off (root mean square). Half of the valence offsets were within 0.38 eV, but 19 missed by over 1 eV, and the worst by 3.9 eV. Sorted afterwards, those with a face that is said to be made neutral by a partly filled plane, or with a warning of a field, did no better than predicting no change, and those with a gap of over 6 eV were about 1.2 eV off. The work and the dipole are unchecked. About a fifth of the library was added after this comparison: most of its magnets, ordered alloys and semimetals, every crystal of over 24 atoms, and those with Pr, Nd or a noble gas.", "properties": {"valence offset": {"bar": "missed, with a mean error in a change of 0.92 eV, against a bar of 0.35 and 1.76 for predicting no change", "least_change_taken_as_resolved": "0.95 eV"}, "conduction offset": {"bar": "missed, with a mean error in a change of 0.70 eV, against a bar of 0.35 and 1.42 for predicting no change", "least_change_taken_as_resolved": "0.95 eV"}}}, "known_limit": "Our DFT code often warns that a k-mesh, which is shifted off Γ, lacks the crystal's symmetry. For 107 bulk crystals with that warning, the HSE06 gaps were within 0.1 eV of VASP's. Its effect on the slabs is untested.", "warnings": ["Nothing tests how far the two crystals would react in time, or whether this interface could be grown. Other faces, endings or oxygen contents can give very different values."], "caution": "Some of these results are doubtful; see the notes after them.", "substrate": {"formula": "GaSb", "space_group": "F-43m", "lattice_lengths_A": [6.11, 6.11, 6.11], "face": "(110)", "cells_in_the_ending": 1, "outer_planes_before_relaxing": "GaSb, GaSb at 2.2 Å", "on_the_relaxed_bare_face": "each element's outermost atom lies at a depth of 0.0 Å for Sb and 0.8 Å for Ga", "hse06_gap_eV": 0.61, "r2scan_rvv10_gap_without_spin_orbit_coupling_eV": 0.49, "spin_orbit_coupling_included": true, "bare_ionisation_energy_eV": 4.57, "bare_electron_affinity_eV": 3.95}, "film": {"formula": "BeTe", "space_group": "F-43m", "lattice_lengths_A": [5.645, 5.645, 5.645], "face": "(100)", "cells_in_the_ending": 2, "outer_planes_before_relaxing": "Te, Be₂ at 1.4 Å, Te₂ at 2.8 Å", "on_the_relaxed_bare_face": "each element's outermost atom lies at a depth of 0.0 Å for Te and 1.7 Å for Be", "note": "The lattice lengths are the unstrained crystal's, and the bare levels the strained film's.", "hse06_gap_eV": 2.38, "r2scan_rvv10_gap_without_spin_orbit_coupling_eV": 2.3, "spin_orbit_coupling_included": true, "bare_ionisation_energy_eV": 6.4, "bare_electron_affinity_eV": 4.02}, "fit": "10 cells of BeTe(100) on 6 of GaSb(110), with [02-1] along [001], in 158.4 Å² and 272 atoms; the film is strained by +2.7% and −3.2% in the plane and +0.3% along its normal", "values": {"valence_offset_eV": -1.1, "conduction_offset_eV": 0.67, "work_of_separation_J_per_m2": 0.57, "shortest_distance_across_A": 2.3, "interface_dipole_eV": 0.74, "alignment": "straddling (type I), with the lower conduction edge in GaSb and the higher valence edge in GaSb"}, "standard_errors": {}, "definitions": {"valence_offset_eV": "The film's valence edge less the substrate's.", "conduction_offset_eV": "The film's conduction edge less the substrate's.", "work_of_separation_J_per_m2": "The energy to part the interface into two relaxed slabs, with the film still strained.", "shortest_distance_across_A": "The shortest distance between an atom of the substrate and one of the film.", "interface_dipole_eV": "How far joining raises the film's levels against the substrate's, from where a common vacuum level puts them."}, "search": ["the learned potential PET-MAD, with D3's dispersion, relaxed 32 placings of 2 pairs of endings, and has a work of separation of 0.24 J/m² for this one", "GaSb ends, before relaxing and in one cell of its face, in GaSb, GaSb at 2.2 Å", "BeTe(100) is made neutral by a partly filled outer plane, and ends, before relaxing and in 2 cells of its face, in Te, Be₂ at 1.4 Å, Te₂ at 2.8 Å"], "other_endings": ["in the same DFT with BeTe ending in Be, Te₂ at 1.4 Å, Be₂ at 2.8 Å, which ranks 0.13 J/m² behind: valence offset −0.35 eV, conduction offset +1.42 eV, dipole +0.87 eV and work of separation 0.39 J/m², with a bare ionisation energy of 5.78 eV for BeTe and Be–Ga nearest across (its joined cell's furthest atom, of Be, moved 0.80 Å; less sure, for a field in a slab and a rearranged bare slab)"], "bonding": "shortest distance across 2.30 Å (Be–Ga, the film's atom first); contacts within 1.17 times their covalent radii and 0.7 Å of both atoms' shortest: Be–Ga 1.3 per nm² at 2.30–2.34 Å, Be–Sb 1.9 per nm² at 2.41–2.55 Å, Te–Ga 2.5 per nm² at 2.62–2.88 Å, Te–Sb 1.3 per nm² at 2.75–2.87 Å", "structure": {"cell_A": [[0.0, 12.219, 0.0], [-12.961, 0.0, 0.0], [0.0, 0.0, 57.6]], "symbols": "Ga Sb Ga Sb Ga Sb Ga Sb Ga Sb Ga Sb Ga Sb Ga Sb Ga Sb Ga Sb Ga Sb Ga Sb Ga Sb Ga Sb Ga Sb Ga Sb Ga Sb Ga Sb Ga Sb Ga Sb Ga Sb Ga Sb Ga Sb Ga Sb Ga Sb Ga Sb Ga Sb Ga Sb Ga Sb Ga Sb Ga Sb Ga Sb Ga Sb Ga Sb Ga Sb Ga Sb Ga Sb Ga Sb Ga Sb Ga Sb Ga Sb Ga Sb Ga Sb Ga Sb Ga Sb Ga Sb Ga Sb Ga Sb Ga Sb Ga Sb Ga Sb Ga Sb Ga Sb Ga Sb Ga Sb Ga Sb Ga Sb Ga Sb Ga Sb Ga Sb Ga Sb Ga Sb Ga Sb Ga Sb Ga Sb Ga Sb Te Be Be Te Te Be Be Te Te Be Be Te Te Be Be Te Te Be Be Te Te Be Be Te Te Be Be Te Te Be Be Te Te Be Be Te Te Be Be Te Te Be Be Te Te Be Be Te Te Be Be Te Te Be Be Te Te Be Be Te Te Be Be Te Te Be Be Te Te Be Be Te Te Be Be Te Te Be Be Te Te Be Be Te Te Be Be Te Te Be Be Te Te Be Be Te Te Be Be Te Te Be Be Te Te Be Be Te Te Be Be Te Te Be Be Te Te Be Be Te Te Be Be Te Te Be Be Te Te Be Be Te Te Be Be Te Te Be Be Te", "substrate_atoms": 132, "positions_from_the_learned_potential_A": [[-4.33, 0.46, 7.81], [-6.49, 1.74, 7.03], [-6.48, 3.03, 9.36], [-4.32, 4.57, 9.49], [-8.64, 0.01, 11.64], [-6.48, 1.55, 11.6], [-6.48, 3.05, 13.78], [-8.64, 4.58, 13.78], [-8.64, 0.0, 15.94], [-6.48, 1.53, 15.94], [-6.48, 3.05, 18.1], [-8.64, 4.58, 18.1], [-8.64, 0.0, 20.26], [-6.48, 1.53, 20.26], [-6.48, 3.05, 22.42], [-8.64, 4.58, 22.42], [-8.67, 12.21, 24.58], [-6.48, 1.51, 24.56], [-6.43, 3.05, 26.7], [-8.62, 4.53, 26.57], [-8.96, 0.37, 28.41], [-6.44, 1.15, 28.62], [-4.33, 6.57, 7.81], [-6.49, 7.85, 7.03], [-6.48, 9.14, 9.36], [-4.32, 10.68, 9.49], [-8.64, 6.12, 11.64], [-6.48, 7.66, 11.6], [-6.48, 9.16, 13.78], [-8.64, 10.69, 13.78], [-8.64, 6.11, 15.94], [-6.48, 7.64, 15.94], [-6.48, 9.16, 18.1], [-8.64, 10.69, 18.1], [-8.64, 6.11, 20.26], [-6.48, 7.64, 20.26], [-6.48, 9.16, 22.42], [-8.64, 10.69, 22.42], [-8.64, 6.16, 24.53], [-6.47, 7.65, 24.6], [-6.49, 9.08, 26.84], [-8.7, 10.63, 26.73], [-8.66, 6.29, 28.45], [-6.6, 7.76, 29.13], [-0.01, 0.46, 7.81], [-2.17, 1.74, 7.03], [-2.16, 3.03, 9.36], [-12.96, 4.57, 9.49], [-4.32, 0.01, 11.64], [-2.16, 1.55, 11.6], [-2.16, 3.05, 13.78], [-4.32, 4.58, 13.78], [-4.32, 0.0, 15.94], [-2.16, 1.53, 15.94], [-2.16, 3.05, 18.1], [-4.32, 4.58, 18.1], [-4.32, 0.0, 20.26], [-2.16, 1.53, 20.26], [-2.16, 3.05, 22.42], [-4.32, 4.58, 22.42], [-4.29, 0.03, 24.52], [-2.17, 1.57, 24.64], [-2.16, 2.94, 26.96], [-4.26, 4.58, 26.82], [-4.03, 12.04, 28.67], [-2.23, 1.57, 29.3], [-0.01, 6.57, 7.81], [-2.17, 7.85, 7.03], [-2.16, 9.14, 9.36], [-12.96, 10.68, 9.49], [-4.32, 6.12, 11.64], [-2.16, 7.66, 11.6], [-2.16, 9.16, 13.78], [-4.32, 10.69, 13.78], [-4.32, 6.11, 15.94], [-2.16, 7.64, 15.94], [-2.16, 9.16, 18.1], [-4.32, 10.69, 18.1], [-4.32, 6.11, 20.26], [-2.16, 7.64, 20.26], [-2.16, 9.16, 22.42], [-4.32, 10.69, 22.42], [-4.3, 6.1, 24.61], [-2.14, 7.67, 24.63], [-2.12, 9.21, 26.83], [-4.34, 10.59, 26.55], [-4.34, 6.58, 28.55], [-2.03, 7.81, 29.12], [-8.65, 0.46, 7.81], [-10.81, 1.74, 7.03], [-10.8, 3.03, 9.36], [-8.64, 4.57, 9.49], [-12.96, 0.01, 11.64], [-10.8, 1.55, 11.6], [-10.8, 3.05, 13.78], [0.0, 4.58, 13.78], [0.0, 0.0, 15.94], [-10.8, 1.53, 15.94], [-10.8, 3.05, 18.1], [0.0, 4.58, 18.1], [0.0, 0.0, 20.26], [-10.8, 1.53, 20.26], [-10.8, 3.05, 22.42], [0.0, 4.58, 22.42], [-0.02, 0.02, 24.55], [-10.82, 1.53, 24.57], [-10.81, 3.1, 26.69], [-0.04, 4.56, 26.68], [-12.84, 0.45, 28.71], [-10.78, 2.06, 29.09], [-8.65, 6.57, 7.81], [-10.81, 7.85, 7.03], [-10.8, 9.14, 9.36], [-8.64, 10.68, 9.49], [-12.96, 6.12, 11.64], [-10.8, 7.66, 11.6], [-10.8, 9.16, 13.78], [0.0, 10.69, 13.78], [0.0, 6.11, 15.94], [-10.8, 7.64, 15.94], [-10.8, 9.16, 18.1], [0.0, 10.69, 18.1], [0.0, 6.11, 20.26], [-10.8, 7.64, 20.26], [-10.8, 9.16, 22.42], [0.0, 10.69, 22.42], [-0.02, 6.12, 24.56], [-10.82, 7.66, 24.66], [-10.93, 9.21, 26.87], [-0.03, 10.84, 26.77], [-0.01, 6.23, 28.71], [-10.82, 7.69, 29.12], [-11.58, 5.81, 50.57], [-11.1, 7.15, 48.8], [-12.05, 4.46, 48.8], [-10.28, 3.36, 47.55], [-1.2, 4.58, 47.59], [-9.6, 5.19, 46.11], [-0.58, 6.42, 46.11], [-11.57, 5.8, 44.73], [-12.87, 2.14, 44.73], [-3.15, 5.19, 43.29], [-12.22, 3.97, 43.29], [-10.27, 3.36, 41.9], [-1.2, 4.58, 41.9], [-9.63, 5.19, 40.46], [-0.55, 6.41, 40.46], [-11.57, 5.8, 39.07], [-12.87, 2.14, 39.07], [-3.15, 5.19, 37.63], [-12.22, 3.97, 37.63], [-10.29, 3.33, 36.26], [-1.19, 4.61, 36.2], [-1.76, 2.68, 34.88], [-0.61, 6.5, 34.75], [-11.56, 5.87, 33.45], [-12.81, 2.02, 33.43], [-2.47, 5.05, 32.19], [-12.46, 4.04, 32.31], [-0.91, 4.43, 30.54], [-6.4, 8.25, 50.57], [-5.91, 9.59, 48.8], [-6.86, 6.91, 48.8], [-5.09, 5.8, 47.55], [-8.98, 7.03, 47.59], [-4.41, 7.64, 46.11], [-8.36, 8.86, 46.11], [-6.39, 8.25, 44.73], [-7.68, 4.58, 44.73], [-10.92, 7.64, 43.29], [-7.03, 6.41, 43.29], [-5.09, 5.8, 41.9], [-8.98, 7.03, 41.9], [-4.44, 7.64, 40.46], [-8.33, 8.86, 40.46], [-6.39, 8.25, 39.07], [-7.68, 4.58, 39.07], [-10.92, 7.64, 37.63], [-7.03, 6.41, 37.63], [-5.04, 5.86, 36.28], [-8.98, 7.06, 36.28], [-9.65, 5.21, 34.93], [-8.35, 8.87, 34.82], [-6.47, 8.23, 33.33], [-7.53, 4.57, 33.82], [-10.55, 7.28, 31.67], [-7.48, 6.33, 32.26], [-9.09, 5.23, 30.87], [-8.99, 0.92, 50.57], [-8.51, 2.26, 48.8], [-9.46, 11.8, 48.8], [-7.68, 10.69, 47.55], [-11.57, 11.91, 47.59], [-7.01, 0.3, 46.11], [-10.95, 1.53, 46.11], [-8.98, 0.92, 44.73], [-10.27, 9.47, 44.73], [-0.55, 0.31, 43.29], [-9.63, 11.3, 43.29], [-7.68, 10.69, 41.9], [-11.57, 11.91, 41.9], [-7.03, 0.31, 40.46], [-10.92, 1.53, 40.46], [-8.98, 0.92, 39.07], [-10.27, 9.47, 39.07], [-0.55, 0.31, 37.63], [-9.63, 11.3, 37.63], [-7.7, 10.72, 36.2], [-11.56, 11.85, 36.16], [-12.26, 9.99, 34.68], [-10.86, 1.5, 34.8], [-9.01, 1.03, 33.19], [-10.2, 9.3, 33.27], [-0.17, 0.0, 32.23], [-10.17, 11.41, 32.18], [-11.9, 11.01, 30.64], [-3.81, 3.36, 50.57], [-3.32, 4.7, 48.8], [-4.27, 2.02, 48.8], [-2.5, 0.92, 47.55], [-6.39, 2.14, 47.59], [-1.82, 2.75, 46.11], [-5.77, 3.97, 46.11], [-3.79, 3.36, 44.73], [-5.09, 11.91, 44.73], [-8.33, 2.75, 43.29], [-4.44, 1.53, 43.29], [-2.5, 0.92, 41.9], [-6.39, 2.14, 41.9], [-1.85, 2.75, 40.46], [-5.74, 3.97, 40.46], [-3.79, 3.36, 39.07], [-5.09, 11.91, 39.07], [-8.33, 2.75, 37.63], [-4.44, 1.53, 37.63], [-2.49, 0.89, 36.26], [-6.38, 2.13, 36.29], [-7.15, 0.39, 34.81], [-5.54, 3.96, 35.0], [-3.62, 3.39, 33.46], [-5.17, 12.06, 33.52], [-8.2, 3.11, 32.04], [-4.75, 1.77, 32.21], [-6.14, 2.94, 30.73], [-1.22, 10.7, 50.57], [-0.73, 12.03, 48.8], [-1.68, 9.35, 48.8], [-12.87, 8.25, 47.55], [-3.8, 9.47, 47.59], [-12.19, 10.08, 46.11], [-3.18, 11.3, 46.11], [-1.2, 10.69, 44.73], [-2.5, 7.03, 44.73], [-5.74, 10.08, 43.29], [-1.85, 8.86, 43.29], [-12.87, 8.25, 41.9], [-3.79, 9.47, 41.9], [-12.22, 10.08, 40.46], [-3.15, 11.3, 40.46], [-1.2, 10.69, 39.07], [-2.5, 7.03, 39.07], [-5.74, 10.08, 37.63], [-1.85, 8.86, 37.63], [-12.88, 8.26, 36.23], [-3.83, 9.46, 36.21], [-4.46, 7.62, 34.74], [-3.17, 11.31, 34.83], [-1.39, 10.57, 33.3], [-2.56, 7.14, 33.21], [-5.59, 10.15, 32.27], [-2.32, 8.96, 31.48], [-4.28, 10.0, 30.44]], "relaxed_positions_A": [[-4.33, 0.46, 7.81], [-6.49, 1.74, 7.03], [-6.48, 3.03, 9.36], [-4.32, 4.57, 9.49], [-8.64, 0.01, 11.64], [-6.48, 1.55, 11.6], [-6.48, 3.05, 13.78], [-8.64, 4.58, 13.78], [-8.64, 0.0, 15.94], [-6.48, 1.53, 15.94], [-6.48, 3.05, 18.1], [-8.64, 4.58, 18.1], [-8.64, 0.0, 20.26], [-6.48, 1.53, 20.26], [-6.48, 3.05, 22.42], [-8.64, 4.58, 22.42], [-8.62, 12.14, 24.66], [-6.48, 1.5, 24.53], [-6.38, 3.04, 26.66], [-8.6, 4.5, 26.51], [-8.68, -0.28, 29.35], [-6.52, 1.12, 28.52], [-4.33, 6.57, 7.81], [-6.49, 7.85, 7.03], [-6.48, 9.14, 9.36], [-4.32, 10.68, 9.49], [-8.64, 6.12, 11.64], [-6.48, 7.66, 11.6], [-6.48, 9.16, 13.78], [-8.64, 10.69, 13.78], [-8.64, 6.11, 15.94], [-6.48, 7.64, 15.94], [-6.48, 9.16, 18.1], [-8.64, 10.69, 18.1], [-8.64, 6.11, 20.26], [-6.48, 7.64, 20.26], [-6.48, 9.16, 22.42], [-8.64, 10.69, 22.42], [-8.65, 6.2, 24.51], [-6.47, 7.64, 24.66], [-6.61, 8.98, 27.01], [-8.69, 10.67, 26.94], [-8.78, 5.89, 28.69], [-6.55, 7.19, 29.24], [-0.01, 0.46, 7.81], [-2.17, 1.74, 7.03], [-2.16, 3.03, 9.36], [-12.96, 4.57, 9.49], [-4.32, 0.01, 11.64], [-2.16, 1.55, 11.6], [-2.16, 3.05, 13.78], [-4.32, 4.58, 13.78], [-4.32, 0.0, 15.94], [-2.16, 1.53, 15.94], [-2.16, 3.05, 18.1], [-4.32, 4.58, 18.1], [-4.32, 0.0, 20.26], [-2.16, 1.53, 20.26], [-2.16, 3.05, 22.42], [-4.32, 4.58, 22.42], [-4.33, -0.0, 24.53], [-2.19, 1.56, 24.69], [-2.24, 3.02, 26.98], [-4.3, 4.67, 27.02], [-4.18, 12.04, 28.6], [-2.41, 1.58, 29.36], [-0.01, 6.57, 7.81], [-2.17, 7.85, 7.03], [-2.16, 9.14, 9.36], [-12.96, 10.68, 9.49], [-4.32, 6.12, 11.64], [-2.16, 7.66, 11.6], [-2.16, 9.16, 13.78], [-4.32, 10.69, 13.78], [-4.32, 6.11, 15.94], [-2.16, 7.64, 15.94], [-2.16, 9.16, 18.1], [-4.32, 10.69, 18.1], [-4.32, 6.11, 20.26], [-2.16, 7.64, 20.26], [-2.16, 9.16, 22.42], [-4.32, 10.69, 22.42], [-4.32, 6.06, 24.7], [-2.16, 7.64, 24.6], [-2.16, 9.2, 26.75], [-4.42, 10.51, 26.54], [-4.06, 5.99, 29.49], [-2.04, 7.88, 28.99], [-8.65, 0.46, 7.81], [-10.81, 1.74, 7.03], [-10.8, 3.03, 9.36], [-8.64, 4.57, 9.49], [-12.96, 0.01, 11.64], [-10.8, 1.55, 11.6], [-10.8, 3.05, 13.78], [0.0, 4.58, 13.78], [0.0, 0.0, 15.94], [-10.8, 1.53, 15.94], [-10.8, 3.05, 18.1], [0.0, 4.58, 18.1], [0.0, 0.0, 20.26], [-10.8, 1.53, 20.26], [-10.8, 3.05, 22.42], [0.0, 4.58, 22.42], [-0.05, 0.01, 24.55], [-10.8, 1.44, 24.49], [-10.79, 3.13, 26.46], [-0.03, 4.56, 26.67], [-13.02, 0.42, 28.78], [-10.61, 1.63, 28.58], [-8.65, 6.57, 7.81], [-10.81, 7.85, 7.03], [-10.8, 9.14, 9.36], [-8.64, 10.68, 9.49], [-12.96, 6.12, 11.64], [-10.8, 7.66, 11.6], [-10.8, 9.16, 13.78], [0.0, 10.69, 13.78], [0.0, 6.11, 15.94], [-10.8, 7.64, 15.94], [-10.8, 9.16, 18.1], [0.0, 10.69, 18.1], [0.0, 6.11, 20.26], [-10.8, 7.64, 20.26], [-10.8, 9.16, 22.42], [0.0, 10.69, 22.42], [-0.02, 6.11, 24.55], [-10.85, 7.69, 24.68], [-10.88, 9.2, 26.94], [-0.05, 10.83, 26.77], [-0.03, 6.28, 28.67], [-10.75, 7.59, 29.13], [-11.44, 6.12, 50.23], [-10.95, 7.46, 48.45], [-11.9, 4.78, 48.45], [-10.13, 3.67, 47.2], [-1.05, 4.9, 47.24], [-9.45, 5.51, 45.76], [-0.44, 6.73, 45.76], [-11.42, 6.12, 44.39], [-12.72, 2.45, 44.39], [-3.0, 5.51, 42.94], [-12.07, 4.28, 42.94], [-10.12, 3.67, 41.55], [-1.05, 4.9, 41.55], [-9.48, 5.51, 40.11], [-0.4, 6.73, 40.11], [-11.42, 6.12, 38.72], [-12.72, 2.45, 38.72], [-3.0, 5.51, 37.28], [-12.07, 4.28, 37.28], [-10.11, 3.67, 35.88], [-1.04, 4.91, 35.86], [-1.64, 3.03, 34.45], [-0.48, 6.76, 34.36], [-11.41, 6.15, 33.04], [-12.62, 2.32, 33.1], [-2.91, 5.39, 31.43], [-11.93, 4.2, 31.72], [-0.87, 4.53, 30.42], [-6.25, 8.57, 50.23], [-5.77, 9.9, 48.45], [-6.71, 7.22, 48.45], [-4.94, 6.12, 47.2], [-8.83, 7.34, 47.24], [-4.26, 7.95, 45.76], [-8.21, 9.17, 45.76], [-6.24, 8.56, 44.39], [-7.53, 4.9, 44.39], [-10.77, 7.95, 42.94], [-6.89, 6.73, 42.94], [-4.94, 6.12, 41.55], [-8.83, 7.34, 41.55], [-4.29, 7.95, 40.11], [-8.18, 9.17, 40.11], [-6.24, 8.56, 38.72], [-7.53, 4.9, 38.72], [-10.77, 7.95, 37.28], [-6.89, 6.73, 37.28], [-4.93, 6.11, 35.91], [-8.84, 7.33, 35.96], [-9.47, 5.56, 34.46], [-8.21, 9.17, 34.58], [-6.26, 8.6, 33.25], [-7.51, 5.06, 33.03], [-10.75, 7.97, 31.56], [-6.86, 6.99, 31.62], [-9.93, 3.8, 30.32], [-8.84, 1.23, 50.23], [-8.36, 2.57, 48.45], [-9.31, 12.11, 48.45], [-7.54, 11.01, 47.2], [-11.42, 12.23, 47.24], [-6.86, 0.62, 45.76], [-10.8, 1.84, 45.76], [-8.83, 1.23, 44.39], [-10.12, 9.78, 44.39], [-0.4, 0.62, 42.94], [-9.48, 11.62, 42.94], [-7.53, 11.01, 41.55], [-11.42, 12.23, 41.55], [-6.89, 0.62, 40.11], [-10.77, 1.84, 40.11], [-8.83, 1.23, 38.72], [-10.12, 9.78, 38.72], [-0.4, 0.62, 37.28], [-9.48, 11.62, 37.28], [-7.52, 11.05, 35.92], [-11.43, 12.17, 35.88], [-12.13, 10.34, 34.38], [-10.7, 1.78, 34.48], [-8.84, 1.18, 33.0], [-10.01, 9.73, 33.04], [-0.09, 0.28, 31.95], [-9.58, 11.58, 31.43], [-11.86, 11.05, 30.55], [-3.66, 3.68, 50.23], [-3.17, 5.02, 48.45], [-4.12, 2.33, 48.45], [-2.35, 1.23, 47.2], [-6.24, 2.45, 47.24], [-1.67, 3.06, 45.76], [-5.62, 4.29, 45.76], [-3.64, 3.67, 44.39], [-4.94, 12.23, 44.39], [-8.18, 3.06, 42.94], [-4.29, 1.84, 42.94], [-2.35, 1.23, 41.55], [-6.24, 2.45, 41.55], [-1.7, 3.06, 40.11], [-5.59, 4.28, 40.11], [-3.64, 3.67, 38.72], [-4.94, 12.23, 38.72], [-8.18, 3.06, 37.28], [-4.29, 1.84, 37.28], [-2.33, 1.23, 35.92], [-6.26, 2.5, 35.89], [-6.93, 0.68, 34.45], [-5.54, 4.31, 34.42], [-3.54, 3.7, 33.07], [-4.91, 12.46, 33.13], [-8.07, 3.08, 31.71], [-4.15, 1.99, 31.51], [-6.03, 3.04, 30.43], [-1.07, 11.01, 50.23], [-0.58, 12.35, 48.45], [-1.53, 9.67, 48.45], [-12.72, 8.56, 47.2], [-3.65, 9.78, 47.24], [-12.04, 10.39, 45.76], [-3.03, 11.62, 45.76], [-1.05, 11.01, 44.39], [-2.35, 7.34, 44.39], [-5.59, 10.39, 42.94], [-1.7, 9.17, 42.94], [-12.72, 8.56, 41.55], [-3.64, 9.78, 41.55], [-12.07, 10.39, 40.11], [-3.0, 11.62, 40.11], [-1.05, 11.01, 38.72], [-2.35, 7.34, 38.72], [-5.59, 10.39, 37.28], [-1.7, 9.17, 37.28], [-12.73, 8.54, 35.87], [-3.66, 9.77, 35.92], [-4.23, 7.92, 34.48], [-3.05, 11.63, 34.52], [-1.31, 10.84, 33.05], [-2.45, 7.32, 32.91], [-5.46, 10.48, 32.14], [-2.26, 9.11, 31.21], [-4.39, 9.94, 30.25]], "largest_force_eV_per_A": 0.066}, "notes_on_the_results": {"warnings": ["The slab of BeTe carries a field, by which its levels are put 0.16 eV higher at the interface than in its middle. The values are less sure for that.", "Alone, the slab of BeTe has states deep in its gap, as a face that isn't fully reconstructed does. Its bare levels, the dipole and the work may therefore be far from a real surface's, and so may the line-up where the crystals hardly bond.", "The joined cell has rearranged, moving an atom of Te in BeTe by 3.7 Å, and another search could end elsewhere."]}, "run_times": ["structure search with the learned potential PET-MAD and D3 (272 atoms): 665 s on 16 vCPUs (AMD EPYC).", "r²SCAN+rVV10 potentials and edges of a bulk crystal in our DFT code, 2 runs (2 atoms): 4 s each on 16 vCPUs (AMD EPYC).", "HSE06 band edges of a bulk crystal in our DFT code, 2 runs (2 atoms): 6 to 8 s each on 16 vCPUs (AMD EPYC, Intel Xeon).", "r²SCAN+rVV10 relaxation of a slab in our DFT code, 7 runs (132 to 272 atoms): 187 to 3,820 s each on 16 vCPUs (AMD EPYC, Intel Xeon).", "r²SCAN+rVV10 single point of a slab in our DFT code, 5 runs (132 to 272 atoms): 99 to 954 s each on 16 vCPUs (AMD EPYC, Intel Xeon)."]}